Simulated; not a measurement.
{"formula": "Sr2Pd2Si", "space_group": "Fdd2", "property": "orbital make-up of the electronic states", "method": {"name": "r²SCAN, with Löwdin's projections of the states", "program": "our DFT code", "known_error": "In our tests on 61 crystals, our DFT code and VASP agreed within 0.05 eV on a centre and 1 point on a share nine times in ten, but another choice of orbitals often changes a share by 10 to 60% of itself, and typically moves a centre by 0.1 eV, or by 0.3 for an early metal's d and 0.7 for a metal's p."}, "notes": ["Our DFT code projects the states on free atoms' orbitals, made orthogonal by Löwdin's method, and our own script averages over energy, so counts and shares are approximate.", "A shell's centre is the mean energy of the middle 80% of its filled states, over all its element's atoms, and its marks are the means around their 10% and 90% points. Its count includes its share of the bonds, so a formally empty shell has one too.", "Energies are from the Fermi level, and states are counted down to −12 eV, or −17 for Si 3p. A shell may have gaps between its marks, so its centre is a mean and needn't be a level. Weight in a distant band can pull a mark far out, and the centre too.", "Densities of states are of both spins, and are converged to about 5%, except beside narrow peaks and in dips. Those at the Fermi level are averaged over about 0.1 eV, so beside a steep edge they take in its tail.", "The rest of the states lies in shells that aren't named, such as most elements' outer s, or in no orbital, as between the atoms. Most metals' empty p shells aren't projected on, so their neighbours' counts and shares take in part of that weight.", "The empty d shell of Sr is projected on for the shares, and not for the counts.", "The d shell of Sr is wide enough to take in part of the neighbours' states, so its weight at the Fermi level can be too high."], "caution": "The crystal's structure or ground state is in some doubt; see the notes after the results.", "values": {"filled_shells": {"Pd 4d": {"electrons_per_atom": 9.5, "centre_eV": -3.45, "lower_mark_eV": -4.5, "upper_mark_eV": -2.4}, "Si 3p": {"electrons_per_atom": 3.5, "centre_eV": -2.73, "lower_mark_eV": -4.9, "upper_mark_eV": -0.7}}, "states_at_the_fermi_level_per_eV_per_atom": 0.12, "mean_states_per_eV_per_atom_in_ranges_from_the_fermi_level": {"−1.5 to 0 eV": 0.39, "−0.3 to 0 eV": 0.13, "0 to 0.3 eV": 0.5, "0 to 1.5 eV": 0.62}, "shares_at_the_fermi_level_percent": {"Sr 4d": 40, "Si 3p": 22, "Pd 4d": 17, "the rest": 22}, "states_at_the_fermi_level_per_eV_per_atom_of_its_element": {"Sr 4d": 0.12, "Pd 4d": 0.049, "Si 3p": 0.13}}, "structure": {"cell": {"a": 10.34, "b": 15.362, "c": 5.918}, "sites": [["Sr", "16b", 0.083, 0.202, 0], ["Pd", "16b", 0.0939, 0.1284, 0.4942], ["Si", "8a", 0, 0, 0.2861]], "relaxed_in": "r²SCAN", "starting_structure": "a guess, made by putting other elements into another crystal's structure, and relaxing or resizing it with learned potentials"}, "ground_state": {"method": "r²SCAN", "program": "our DFT code", "energy_above_hull_meV_per_atom": 0, "magnetic_order": "none"}, "notes_on_the_results": {"notes": ["Within 1.5 eV of the Fermi level the density of states, per eV and atom and averaged over about 0.1 eV, is highest (0.84) at +0.30 eV. Within 1.5 eV of the Fermi level it is lowest (0.096) at −0.05 eV.", "The remaining notes are on the crystal's structure and ground state.", "Learned potentials relaxed some other structures of this formula and put them higher, and DFT didn't calculate them, so one may still be lower."]}, "run_times": {"this_property": ["Our DFT code, r²SCAN single point with density of states, 2 runs (10 atoms, 7×7×7 k-mesh, 14×14×14 k-mesh for the density of states): 85 to 99 s each on 16 vCPUs (AMD EPYC).", "Of these, the runs added for the analysis of the shells (methods run: r²SCAN) used 26 vCPU-minutes.", "Of these, the runs added for the analysis of the Fermi level (methods run: r²SCAN) used 23 vCPU-minutes.", "A calculation may also rest on runs that weren't added for it."]}}